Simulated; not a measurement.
{"material": "Pm-3n Nb₃Te(100) on Fdd2 Sr₃P₄(010)", "family": "metals on semiconductors and insulators", "design": {"substrate": "Sr3P4", "film": "Nb3Te", "fit": 1}, "method": "One abrupt interface between two stoichiometric slabs in vacuum, at 0 K, with the film strained to the substrate. Indices are on the axes of each space group's standard setting. Each crystal was relaxed beforehand in r²SCAN+rVV10 in VASP. The learned potential PET-MAD ranked its faces and endings, and with D3 chose the arrangement, and but for magnetic metals and some other magnets set the film's thinning and inner displacements and each slab's far face, which DFT holds as they are. r²SCAN+rVV10 in our DFT code (PAW, 480 eV, dipole correction) relaxed up to 6 Å on each side of the interface, and the same atoms of each slab alone, for up to three pairs of endings. The values are those of the pair with the highest work of separation less the cost of its two cuts, which is the potential's less what the bare slabs gain in DFT. Band edges are those of the unstrained bulk crystals in HSE06, plus any spin–orbit shift from r²SCAN in VASP, lined up by the atoms' potentials in each slab's middle, and followed to the interface along any field there.", "check_against_measurements": {"summary": "The barriers were compared with published measurements on 249 pairs, whatever face was measured and with a pair's two barriers related by its measured gap, and were 0.45 eV off for electrons and 0.53 for holes (root mean square), with the largest misses on wide gaps. Their differences between two substrates under one metal beat predicting none, though for electrons only narrowly without the gaps of over 5 eV, but those between two metals on one substrate didn't: they were 0.44 eV off against 0.38, though 70% of those measured at 0.2 eV or more had the right sign. The works were compared with those of 62 pairs, mostly from liquid drops on ceramics or glass and then raised by 28% (the median by which the solid metals' calculated surface energies exceed their liquids' measured surface tensions), and were 0.76 J/m² too high on average, most of all on nitrides, SiC and diamond, and their differences were worse than predicting none (1.04 against 0.54 J/m²). The dipole is unchecked. Where two metals' barriers were calculated to differ by 0.65 eV or more, the measured difference was typically a third of that, so a ranking of metals is the calculation's, and may not hold in real contacts. The 25 electron barriers that were calculated at 0.6 eV or less, with 1.5 eV or more for holes, were 0.5 eV too low on average. About a fifth of the library was added after this comparison: most of its magnets, ordered alloys and semimetals, every crystal of over 24 atoms, and those with Pr, Nd or a noble gas. Eleven electron barriers with those metals, seven of them Cr's, were then 0.77 eV off, or 0.43 without Cr on BN, which was 2.2 eV too low. Three more were stopped unfinished.", "properties": {"electron barrier": {"bar": "missed, with an error in a change of substrate of 0.63 eV, against a bar of 0.40 and 1.31 for predicting no change", "least_change_taken_as_resolved": "0.65 eV"}, "hole barrier": {"bar": "missed, with an error in a change of substrate of 0.80 eV, against a bar of 0.40 and 1.71 for predicting no change", "least_change_taken_as_resolved": "0.8 eV"}}, "failed": {"a barrier's change between two metals on one substrate": "an error of 0.44 eV, against a bar of 0.40 and 0.38 for predicting no change", "work of separation": "an error in a change of 1.04 J/m², against a bar of 0.45 and 0.54 for predicting no change"}}, "known_limit": "Against measurements of liquid metals on crystals with a gap, this method's works of separation did worse than predicting no change. They are those of ideal, clean faces, and can be many times the measured ones, above all on diamond, SiC and nitrides. Our DFT code often warns that a k-mesh, which is shifted off Γ, lacks the crystal's symmetry. For 107 bulk crystals with that warning, the HSE06 gaps were within 0.1 eV of VASP's. Its effect on the slabs is untested.", "warnings": ["Nothing tests how far the two crystals would react in time, or whether this interface could be grown. Other faces, endings or oxygen contents can give very different values."], "caution": "Some of these results are doubtful; see the notes after them.", "substrate": {"formula": "Sr3P4", "space_group": "Fdd2", "lattice_lengths_A": [14.271, 17.356, 5.837], "face": "(010)", "cells_in_the_ending": 1, "outer_planes_before_relaxing": "SrP, SrP₂ at 1.4 Å, SrP at 2.8 Å", "on_the_relaxed_bare_face": "each element's outermost atom lies at a depth of 0.0 Å for Sr and 0.0 Å for P", "hse06_gap_eV": 1.5, "r2scan_rvv10_gap_without_spin_orbit_coupling_eV": 1.08, "spin_orbit_coupling_included": true, "bare_ionisation_energy_eV": 3.76, "bare_electron_affinity_eV": 2.26}, "film": {"formula": "Nb3Te", "space_group": "Pm-3n", "lattice_lengths_A": [5.254, 5.254, 5.254], "face": "(100)", "cells_in_the_ending": 1, "outer_planes_before_relaxing": "Nb, Nb₂Te at 1.3 Å, Nb at 2.6 Å", "on_the_relaxed_bare_face": "each element's outermost atom lies at a depth of 0.0 Å for Nb and 1.0 Å for Te", "note": "The lattice lengths are the unstrained crystal's, and the bare levels the strained film's.", "bare_work_function_eV": 3.76}, "fit": "3 cells of Nb₃Te(100) on 2 of Sr₃P₄(010), with [011] along [101], in 83.3 Å² and 144 atoms; the film is strained by +4.6% and −3.9% in the plane and +0.2% along its normal", "values": {"electron_barrier_eV": 0.36, "hole_barrier_eV": 1.14, "work_of_separation_J_per_m2": 2.11, "shortest_distance_across_A": 2.44, "interface_dipole_eV": 1.13}, "standard_errors": {}, "definitions": {"electron_barrier_eV": "The substrate's conduction edge less the Fermi level.", "hole_barrier_eV": "The Fermi level less the substrate's valence edge.", "work_of_separation_J_per_m2": "The energy to part the interface into two relaxed slabs, with the film still strained.", "shortest_distance_across_A": "The shortest distance between an atom of the substrate and one of the film.", "interface_dipole_eV": "How far joining raises the film's levels against the substrate's, from where a common vacuum level puts them."}, "search": ["the learned potential PET-MAD, with D3's dispersion, relaxed 32 placings of 2 pairs of endings, and has a work of separation of 2.27 J/m² for this one", "Sr₃P₄ ends, before relaxing and in one cell of its face, in SrP, SrP₂ at 1.4 Å, SrP at 2.8 Å", "Nb₃Te ends, before relaxing and in one cell of its face, in Nb, Nb₂Te at 1.3 Å, Nb at 2.6 Å"], "other_endings": ["in the same DFT with Nb₃Te ending in Nb₂Te, Nb at 1.3 Å, Nb₂Te at 2.6 Å, which ranks 0.68 J/m² behind: electron barrier 0.74 eV, hole barrier 0.76 eV, dipole +0.91 eV and work of separation 1.32 J/m², with a bare work function of 3.91 eV for Nb₃Te and Nb–P nearest across (its joined cell's furthest atom, of P, moved 1.45 Å; less sure, for a rearranged joined cell and the start of a reaction or of mixing)"], "bonding": "shortest distance across 2.44 Å (Nb–P, the film's atom first); contacts within 1.17 times their covalent radii and 0.7 Å of both atoms' shortest: Nb–P 13.2 per nm² at 2.44–2.89 Å, Nb–Sr 2.4 per nm² at 3.24–3.68 Å, Te–Sr 2.4 per nm² at 3.37–3.60 Å", "structure": {"cell_A": [[2.919, 7.136, 0.0], [-8.756, 7.136, 0.0], [0.0, 0.0, 51.2]], "symbols": "Sr P P Sr P P Sr Sr P P Sr P P Sr Sr P P Sr P P Sr Sr P P Sr P P Sr Sr P P Sr P P Sr Sr P P Sr P P Sr Sr P P Sr P P Sr Sr P P Sr P P Sr Sr P P Sr P P Sr Sr P P Sr P P Sr Sr P P Sr P P Sr Sr P P Sr P P Sr Nb Nb Te Nb Nb Nb Te Nb Nb Nb Te Nb Nb Nb Te Nb Nb Nb Te Nb Nb Nb Te Nb Nb Nb Te Nb Nb Nb Te Nb Nb Nb Te Nb Nb Nb Te Nb Nb Nb Te Nb Nb Nb Te Nb Nb Nb Te Nb Nb Nb Te Nb Nb Nb Te Nb", "substrate_atoms": 84, "positions_from_the_learned_potential_A": [[-0.11, 0.2, 6.66], [-5.95, 8.42, 6.64], [-7.28, 9.61, 7.95], [-4.4, 10.61, 8.14], [1.49, 4.75, 7.85], [-5.9, 12.97, 9.29], [-0.03, 7.07, 9.4], [-7.28, 10.68, 10.88], [-4.42, 9.38, 10.98], [-5.85, 8.29, 12.3], [-2.94, 7.14, 12.32], [-0.01, 5.98, 12.34], [1.4, 4.88, 13.65], [-1.45, 3.6, 13.73], [-5.83, 7.17, 15.24], [-0.06, 1.31, 15.32], [-4.39, 9.55, 16.64], [1.44, 3.57, 16.66], [-1.47, 4.72, 16.67], [-0.06, 5.83, 17.99], [-5.83, 14.24, 18.07], [-4.37, 10.67, 19.58], [-7.35, 9.39, 19.66], [-0.01, 1.15, 20.97], [-5.86, 7.14, 20.99], [-5.85, 13.12, 21.01], [-1.51, 4.88, 22.33], [1.47, 3.6, 22.41], [0.01, 0.03, 23.91], [-5.89, 8.44, 24.0], [-7.31, 9.55, 25.31], [-4.4, 10.7, 25.33], [1.45, 4.72, 25.35], [-5.86, 12.98, 26.56], [-0.16, 7.12, 26.84], [1.47, 3.61, 28.04], [-4.34, 9.68, 28.51], [-5.96, 8.74, 29.73], [-2.95, 7.64, 30.5], [0.59, 5.75, 29.87], [0.1, 0.37, 31.91], [-0.58, 3.17, 30.96], [-3.03, 7.34, 6.66], [-0.11, 8.42, 6.64], [-1.44, 9.61, 7.95], [-1.49, 3.48, 8.14], [-4.35, 4.75, 7.85], [-2.98, 5.84, 9.29], [-5.87, 7.07, 9.4], [-1.44, 10.68, 10.88], [-1.51, 2.25, 10.98], [-0.01, 8.29, 12.3], [2.9, 7.14, 12.32], [-5.85, 5.98, 12.34], [-4.43, 4.88, 13.65], [-4.37, 10.74, 13.73], [0.01, 7.17, 15.24], [-2.97, 8.44, 15.32], [-1.47, 2.42, 16.64], [-1.48, 10.7, 16.66], [-4.39, 11.85, 16.67], [-5.89, 5.83, 17.99], [-2.91, 7.1, 18.07], [-1.45, 3.54, 19.58], [-1.51, 9.39, 19.66], [-2.93, 8.29, 20.97], [-0.02, 7.14, 20.99], [-2.93, 5.98, 21.01], [-4.43, 12.01, 22.33], [-4.37, 3.6, 22.41], [-2.91, 7.17, 23.91], [-0.06, 8.44, 24.0], [-1.47, 9.55, 25.31], [-1.48, 3.57, 25.33], [-4.39, 4.72, 25.35], [-2.96, 5.78, 26.74], [-5.61, 7.24, 26.89], [-4.24, 3.92, 28.8], [-1.74, 2.22, 28.45], [0.06, 7.95, 29.87], [-8.61, 7.23, 29.04], [-5.76, 6.57, 30.19], [-2.72, 4.88, 31.79], [-4.97, 11.52, 30.94], [-4.54, 10.91, 44.16], [-5.5, 13.43, 44.16], [-5.51, 6.21, 44.56], [-4.54, 3.83, 43.17], [-6.71, 5.61, 41.8], [-4.32, 6.83, 41.8], [-4.05, 9.79, 41.65], [-4.54, 3.84, 40.5], [-4.52, 10.98, 39.14], [-5.53, 13.34, 39.14], [-5.51, 6.22, 39.14], [-4.53, 3.84, 37.84], [-6.71, 5.6, 36.54], [-4.32, 6.83, 36.51], [-4.06, 9.76, 36.59], [-4.53, 3.82, 35.22], [-4.52, 10.93, 34.08], [-5.54, 13.31, 34.03], [-5.56, 6.2, 33.89], [-1.81, 10.88, 32.7], [-0.65, 1.39, 44.16], [-1.61, 3.91, 44.16], [1.3, 3.83, 44.56], [-6.48, 8.59, 43.17], [0.1, 3.23, 41.8], [-6.26, 11.58, 41.8], [-0.16, 0.27, 41.65], [-6.48, 8.6, 40.5], [-0.63, 1.47, 39.14], [-1.64, 3.83, 39.14], [1.3, 3.84, 39.14], [-6.49, 8.6, 37.8], [0.11, 3.25, 36.5], [-6.28, 11.58, 36.5], [-0.16, 0.27, 36.56], [-6.48, 8.63, 35.15], [-0.59, 1.52, 34.04], [-1.71, 3.85, 34.01], [1.31, 3.86, 33.66], [-6.4, 8.31, 32.3], [-2.6, 6.15, 44.16], [-3.56, 8.67, 44.16], [-0.65, 8.59, 44.56], [0.33, 6.21, 43.17], [-1.84, 7.99, 41.8], [-2.37, 2.07, 41.8], [-2.11, 5.03, 41.65], [0.33, 6.22, 40.5], [-2.58, 6.23, 39.14], [-3.58, 8.58, 39.14], [-0.65, 8.6, 39.14], [0.32, 6.22, 37.78], [-1.83, 8.0, 36.48], [-2.37, 2.07, 36.5], [-2.09, 5.05, 36.55], [0.32, 6.21, 35.09], [-2.63, 6.23, 33.95], [-3.6, 8.6, 33.98], [-0.64, 8.54, 33.75], [0.79, 6.64, 32.22]], "relaxed_positions_A": [[-0.11, 0.2, 6.66], [-5.95, 8.42, 6.64], [-7.28, 9.61, 7.95], [-4.4, 10.61, 8.14], [1.49, 4.75, 7.85], [-5.9, 12.97, 9.29], [-0.03, 7.07, 9.4], [-7.28, 10.68, 10.88], [-4.42, 9.38, 10.98], [-5.85, 8.29, 12.3], [-2.94, 7.14, 12.32], [-0.01, 5.98, 12.34], [1.4, 4.88, 13.65], [-1.45, 3.6, 13.73], [-5.83, 7.17, 15.24], [-0.06, 1.31, 15.32], [-4.39, 9.55, 16.64], [1.44, 3.57, 16.66], [-1.47, 4.72, 16.67], [-0.06, 5.83, 17.99], [-5.83, 14.24, 18.07], [-4.37, 10.67, 19.58], [-7.35, 9.39, 19.66], [-0.01, 1.15, 20.97], [-5.86, 7.14, 20.99], [-5.85, 13.12, 21.01], [-1.51, 4.88, 22.33], [1.47, 3.6, 22.41], [0.01, 0.03, 23.91], [-5.89, 8.44, 24.0], [-7.31, 9.55, 25.31], [-4.4, 10.7, 25.33], [1.45, 4.72, 25.35], [-5.85, 12.97, 26.56], [-0.15, 7.1, 26.83], [1.47, 3.58, 28.04], [-4.4, 9.69, 28.52], [-5.96, 8.7, 29.77], [-3.01, 7.64, 30.5], [0.53, 5.76, 29.79], [0.01, 0.35, 31.95], [-0.63, 3.13, 30.95], [-3.03, 7.34, 6.66], [-0.11, 8.42, 6.64], [-1.44, 9.61, 7.95], [-1.49, 3.48, 8.14], [-4.35, 4.75, 7.85], [-2.98, 5.84, 9.29], [-5.87, 7.07, 9.4], [-1.44, 10.68, 10.88], [-1.51, 2.25, 10.98], [-0.01, 8.29, 12.3], [2.9, 7.14, 12.32], [-5.85, 5.98, 12.34], [-4.43, 4.88, 13.65], [-4.37, 10.74, 13.73], [0.01, 7.17, 15.24], [-2.97, 8.44, 15.32], [-1.47, 2.42, 16.64], [-1.48, 10.7, 16.66], [-4.39, 11.85, 16.67], [-5.89, 5.83, 17.99], [-2.91, 7.1, 18.07], [-1.45, 3.54, 19.58], [-1.51, 9.39, 19.66], [-2.93, 8.29, 20.97], [-0.02, 7.14, 20.99], [-2.93, 5.98, 21.01], [-4.43, 12.01, 22.33], [-4.37, 3.6, 22.41], [-2.91, 7.17, 23.91], [-0.06, 8.44, 24.0], [-1.47, 9.55, 25.31], [-1.48, 3.57, 25.33], [-4.39, 4.72, 25.35], [-2.96, 5.81, 26.71], [-5.62, 7.23, 26.9], [-4.24, 3.91, 28.77], [-1.74, 2.18, 28.43], [0.03, 7.94, 29.87], [-8.61, 7.22, 29.07], [-5.78, 6.49, 30.14], [-2.61, 4.96, 31.86], [-4.99, 11.53, 30.97], [-4.5, 10.96, 44.17], [-5.46, 13.48, 44.17], [-5.47, 6.26, 44.57], [-4.5, 3.89, 43.18], [-6.67, 5.67, 41.8], [-4.28, 6.88, 41.81], [-4.01, 9.84, 41.66], [-4.5, 3.9, 40.51], [-4.48, 11.04, 39.15], [-5.49, 13.4, 39.15], [-5.47, 6.27, 39.15], [-4.51, 3.9, 37.85], [-6.67, 5.65, 36.57], [-4.28, 6.88, 36.51], [-4.02, 9.81, 36.59], [-4.46, 3.86, 35.23], [-4.42, 11.01, 34.12], [-5.53, 13.33, 34.07], [-5.52, 6.28, 33.91], [-1.79, 10.97, 32.72], [-0.61, 1.45, 44.17], [-1.57, 3.97, 44.17], [1.34, 3.88, 44.57], [-6.44, 8.65, 43.18], [0.14, 3.29, 41.8], [-6.22, 11.64, 41.81], [-0.12, 0.33, 41.66], [-6.44, 8.65, 40.51], [-0.59, 1.53, 39.15], [-1.6, 3.88, 39.15], [1.34, 3.9, 39.15], [-6.45, 8.65, 37.8], [0.17, 3.29, 36.5], [-6.24, 11.62, 36.5], [-0.14, 0.32, 36.56], [-6.47, 8.69, 35.15], [-0.53, 1.58, 34.08], [-1.67, 3.91, 34.04], [1.34, 3.89, 33.58], [-6.47, 8.32, 32.28], [-2.56, 6.21, 44.17], [-3.52, 8.73, 44.17], [-0.61, 8.64, 44.57], [0.37, 6.27, 43.18], [-1.8, 8.04, 41.8], [-2.33, 2.13, 41.81], [-2.07, 5.08, 41.66], [0.37, 6.27, 40.51], [-2.54, 6.28, 39.15], [-3.54, 8.64, 39.15], [-0.61, 8.65, 39.15], [0.37, 6.27, 37.79], [-1.78, 8.06, 36.49], [-2.33, 2.13, 36.52], [-2.05, 5.11, 36.56], [0.36, 6.25, 35.13], [-2.6, 6.34, 33.98], [-3.54, 8.7, 33.99], [-0.56, 8.6, 33.75], [0.69, 6.54, 32.2]], "largest_force_eV_per_A": 0.068}, "notes_on_the_results": {"warnings": ["The joined cell has rearranged, moving an atom of P in Sr₃P₄ by 3.2 Å, and another search could end elsewhere.", "The crystals have begun to react or mix, and the values include that. These atoms have lost at least half of their shortest bonds to their own crystal, and are bonded to the other: 4 P of Sr₃P₄ (from P to Nb)."]}, "run_times": ["structure search with the learned potential PET-MAD and D3 (144 atoms): 323 s on 16 vCPUs (AMD EPYC).", "r²SCAN+rVV10 potentials and edges of a bulk crystal in our DFT code (14 atoms): 8 s on 16 vCPUs (AMD EPYC).", "HSE06 band edges of a bulk crystal in our DFT code (14 atoms): 17 s on 16 vCPUs (AMD EPYC).", "r²SCAN+rVV10 relaxation of a slab in our DFT code, 5 runs (60 to 144 atoms): 55 to 499 s each on 16 vCPUs (Intel Xeon).", "r²SCAN+rVV10 single point of a slab in our DFT code, 2 runs (144 atoms): 231 to 306 s each on 60 vCPUs (Intel Xeon).", "r²SCAN+rVV10 single point of a slab in our DFT code, 3 runs (60 to 84 atoms): 96 to 248 s each on 16 vCPUs (Intel Xeon)."]}